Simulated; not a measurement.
{"formula": "Cs2NbSBr5", "space_group": "I4mm", "property": "Bader charges", "method": {"name": "r²SCAN+rVV10, with Bader's analysis of the density", "program": "our DFT code", "known_error": "In our tests on over 100 crystals, our DFT code's and VASP's mean charges of an element differed by 0.01 e in the median, and by about 0.3 e at most, in perchlorates, where our DFT code's match a calculation with all the electrons."}, "notes": ["Sites are numbered by element in the order of the structure's list, and are given only where an element's atoms differ by 0.05 e or more.", "A Bader charge is not an oxidation state: in a salt it's usually smaller, and in an alloy it also counts how the atoms share the space.", "Our own script averages the atoms' charges, and gives any maximum of the density on a bond between two like atoms of a non-metal or metalloid to those atoms.", "The remaining notes are on the crystal's structure and ground state.", "The gap of a halide in r²SCAN+rVV10 is typically 25 to 35% too narrow, by our tests."], "values": {"mean_charges_e": {"Cs": 0.85, "Nb": 2.1, "S": -0.74, "Br": -0.61}, "charges_of_unlike_sites_e": {"Br1": -0.7, "Br2": -0.59}, "mean_basin_volumes_Å3": {"Cs": 36.2, "Nb": 12.4, "S": 33.4, "Br": 36.1}}, "structure": {"cell": {"a": 7.438, "c": 10.81}, "sites": [["Cs", "4b", 0, 0.5, 0], ["Nb", "2a", 0, 0, 0.2253], ["S", "2a", 0, 0, 0.023], ["Br", "2a", 0, 0, 0.4844], ["Br", "8c", 0.2436, 0.2436, 0.2514]], "relaxed_in": "r²SCAN+rVV10", "starting_structure": "a guess, made by putting other elements into another crystal's structure, and relaxing or resizing it with learned potentials"}, "ground_state": {"method": "r²SCAN+rVV10", "program": "our DFT code", "energy_above_hull_meV_per_atom": 0, "magnetic_order": "none"}, "run_times": {"this_property": ["Our DFT code, r²SCAN+rVV10 single point with Bader charges (9 atoms, 5×5×5 k-mesh): 35 s on 4 vCPUs (Intel Xeon)."]}}